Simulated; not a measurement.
{"formula": "NbTe2", "space_group": "P6_3/mmc", "property": "orbital make-up of the electronic states", "method": {"name": "r²SCAN+rVV10, with Löwdin's projections of the states", "program": "our DFT code", "known_error": "In our tests on 61 crystals, our DFT code and VASP agreed within 0.05 eV on a centre and 1 point on a share nine times in ten, but another choice of orbitals often changes a share by 10 to 60% of itself, and typically moves a centre by 0.1 eV, or by 0.3 for an early metal's d and 0.7 for a metal's p."}, "notes": ["Our DFT code projects the states on free atoms' orbitals, made orthogonal by Löwdin's method, and our own script averages over energy, so counts and shares are approximate.", "A shell's centre is the mean energy of the middle 80% of its filled states, over all its element's atoms, and its marks are the means around their 10% and 90% points. Its count includes its share of the bonds, so a formally empty shell has one too.", "Energies are from the Fermi level, and states are counted down to −17 eV. A shell may have gaps between its marks, so its centre is a mean and needn't be a level. Weight in a distant band can pull a mark far out, and the centre too.", "Densities of states are of both spins, and are converged to about 5%, except beside narrow peaks and in dips. Those at the Fermi level are averaged over about 0.1 eV, so beside a steep edge they take in its tail.", "The rest of the states lies in shells that aren't named, such as most elements' outer s, or in no orbital, as between the atoms. Most metals' empty p shells aren't projected on, so their neighbours' counts and shares take in part of that weight.", "These states are calculated without spin–orbit coupling, which would split Te 5p.", "The remaining notes are on the crystal's structure and ground state.", "r²SCAN+rVV10 can give a metal moments that are too large, or that the real one lacks, and can choose the wrong order."], "caution": "The crystal's structure or ground state is in some doubt; see the notes after the results.", "values": {"filled_shells": {"Nb 4d": {"electrons_per_atom": 4.3, "centre_eV": -2.4, "lower_mark_eV": null, "upper_mark_eV": -0.6}, "Te 5s": {"electrons_per_atom": 1.8, "centre_eV": -11.21, "lower_mark_eV": -12.1, "upper_mark_eV": -7.6}, "Te 5p": {"electrons_per_atom": 4.2, "centre_eV": -2.85, "lower_mark_eV": -4.8, "upper_mark_eV": -1.0}}, "states_at_the_fermi_level_per_eV_per_atom": 0.47, "mean_states_per_eV_per_atom_in_ranges_from_the_fermi_level": {"−1.5 to 0 eV": 0.73, "−0.3 to 0 eV": 0.28, "0 to 0.3 eV": 0.63, "0 to 1.5 eV": 0.32}, "shares_at_the_fermi_level_percent": {"Nb 4d": 65, "Te 5p": 28, "Te 5s": 2, "the rest": 5}, "states_at_the_fermi_level_per_eV_per_atom_of_its_element": {"Nb 4d": 0.92, "Te 5s": 0.012, "Te 5p": 0.2}}, "structure": {"cell": {"a": 3.712, "c": 13.801}, "sites": [["Nb", "2b", 0, 0, 0.25], ["Te", "4f", "1/3", "2/3", 0.1185]], "relaxed_in": "r²SCAN+rVV10", "starting_structure": "a guess, made by putting other elements into a known structure and scaling its cell"}, "ground_state": {"method": "r²SCAN+rVV10", "program": "our DFT code", "energy_above_hull_meV_per_atom": 0, "magnetic_order": "antiferromagnetic", "kind_of_order_is_decided_in_this_method": false}, "notes_on_the_results": {"notes": ["Part of Nb 4d lies far down, among the s bands, which pull its lower mark down to −6.7 eV, so that isn't given as a value.", "Within 1.5 eV of the Fermi level the density of states, per eV and atom and averaged over about 0.1 eV, is highest (1.16) at −1.40 eV. Within 1.5 eV of the Fermi level it is lowest (0.074) at +0.90 eV.", "The remaining notes are on the crystal's structure and ground state.", "The magnetic order is undecided, since the lowest states are too close to rank with confidence."]}, "run_times": {"this_property": ["Our DFT code, r²SCAN+rVV10 single point with density of states (6 atoms, 363 k-points, 2,000-point k-mesh for the density of states, spin-polarised): 47 s on 16 vCPUs (AMD EPYC)."]}}